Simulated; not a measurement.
{"property": "local vibrational modes of a defect", "host": "germanium", "formula": "Ge", "defect": "N on a site of Ge paired with a vacancy of Ge", "symbol": "N_Ge–v_Ge", "charge": "-2", "method": "Plane-wave PAW DFT in VASP 6.6.1, in the meta-GGA r²SCAN, was to relax the defect in a supercell, of 64 sites with a 2×2×2 k-mesh, and find its modes by finite displacements. The form and spin that it starts from were the lowest at this charge in HSE06, in a search of many sites, shapes and spins in our DFT code, on an earlier build, in which this charge is stable for some Fermi levels. That leaves out states whose carrier spreads into the host's bands. Such a search misses a lower form in about 4% of cases.", "no_result_in_r²SCAN_in_that_cell": "Its highest filled level and its lowest empty one nearly coincide. So it has no wavenumbers here, which doesn't show that the real defect lacks local modes.", "run_times": ["r²SCAN relaxation, force constants and local modes, in VASP, with no result: 2,980 s on 32 vCPUs (Intel Xeon)."]}